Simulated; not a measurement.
{"subject": "Diffusion of C along the coincidence interface of Rh(111) with N-terminated TiN(111)", "series": ["Solutes and the host's own atoms diffusing along the coincidence interface of Rh(111) with N-terminated TiN(111), in which the moving element changes", "Diffusion of C along interfaces of Rh (fcc), in which the liner or cap changes"], "method": "Plane-wave PAW r²SCAN, at a cutoff of 510 eV, with no spin–orbit coupling, zero-point energy, tunnelling or entropy. The periodic cell has 187 sites and one defect, 10.7 Å from its images. Its size is fixed, as are the atoms at its second interface, 12.7 Å away through the Rh and 9.0 Å on the other side. The perfect crystal's cell has 108 sites, and meshes that are about as dense. A learned potential proposed the defect's forms and the hops between them, some of several atoms at once, from 4.5 Å into the Rh, where heights are negative, to 1.0 Å beyond the interface. The guest wasn't tried on the sites of the TiN or inside that, where it may lie lower. An optimiser of ours then relaxed on r²SCAN's forces the forms that might be lowest, and the forms and saddles of the lowest routes, aiming at 0.03 eV/Å, on 4 k-points and with a Gaussian smearing of 0.25 eV. Those runs had no spin. Hops in which atoms pass from site to site in a ring round the cell were left out. Each relaxed hop was traced from end to end, in steps that move no atom by more than about 1 Å, so a short one may have no points but its ends and its top. No frequencies were calculated. Each energy is a single point on 25 k-points, with a search for lower electronic states, extrapolated from a smearing of 0.15 eV. There the program solves a few k-points and interpolates to the rest, and the search's trials take a coarser mesh. The other methods are such single points on r²SCAN's deciding structures, on 25 k-points, scaled to their own volume of Rh: PBEsol (480 eV, lengths × 0.9943) and RPBE (480 eV, lengths × 1.0142). Lengths, charges and moments are r²SCAN's. A route is a chain of hops that carries C on without end, at least partly along the named direction, and its migration barrier is its highest point over that defect's lowest form. Each activation energy counts from the lowest state in its own cell, so where the interface binds the mover it can have a higher one than the crystal and still carry more. An activation energy adds the cost of forming that defect from the lowest state of C in the same cell, with the host's atoms taken from or given to the perfect crystal. C was made to travel only as an interstitial.", "known_errors": "In random cases without a gap, a second search, twice as hard and on another potential, changed the easiest direction's value by 0.03 eV on average (2% of the mean value), and by over 0.1 eV in 4 of 32, and the other direction's by 0.02 eV on average (1% of the mean value), and by over 0.1 eV in 3 of 32. In tests, mostly of metals' grain boundaries, a new search in a cell of about twice the area changed the easiest direction's value by 0.15 eV on average (8% of the mean value), and by over 0.1 eV in 7 of 12, and the other direction's by 0.13 eV on average (6% of the mean value), and by over 0.1 eV in 3 of 11. One ordered boundary or interface at 0 K isn't a real one, which is more disordered and has many routes.", "lab_check": "This sort missed its lab check, of activation energies along wires' interfaces. Differences between liners or caps were off by 0.39 eV, or 128% of their measured size. Real liners and caps are often amorphous, and ours are crystals.", "clean_interface": {"method": "r²SCAN", "surface_cells_of_wire_and_partner": [16, 13], "angle_between_their_shortest_lattice_vectors_deg": 13.9, "wire_strain_percent": 0, "partner_principal_strains_percent": [-0.4, -0.4], "wire_thickness_A": 12.7, "partner_thickness_A": 8.9, "wire_atoms_in_a_full_layer": 16, "wire_atoms_added_at_the_interface": 0, "wires_outer_layers": [{"atoms": 16, "spacing_from_the_partners_first_layer_A": 1.83}], "pairs_across_the_interface": {"Rh-N": {"shortest_A": 1.98, "within_2.56_A": {"pairs_per_nm2": 19.0, "mean_A": 2.12}}, "Rh-Ti": {"shortest_A": 2.86, "within_3.62_A": {"pairs_per_nm2": 33.0, "mean_A": 3.22}}}, "work_of_separation_J_m2": 2.13, "work_of_parting_one_layer_within_the_wire_J_m2": 4.41, "found_by": "learned potentials' searches over translations and the number of the wire's atoms, with the lowest forms relaxed in r²SCAN. The orientation and termination were chosen, and the interface was kept sharp."}, "in_the_perfect_crystal": [{"defect": "C on a site", "searched": {"PET-MAD": {"starts": 5, "forms": 1}, "r²SCAN": {"forms": 1}}, "forms": [{"form": "A", "C": {"neighbours_A": {"Rh": [1.96, 1.96, 1.96, 1.96, 2.0]}, "next_atom_beyond_those_A": 3.29, "Voronoi_volume_A3": 10.8, "from_the_nearest_Rh_site_A": 1.86, "Bader_charge_e": -0.52}, "over_the_lowest_form_eV": {"r²SCAN": 0.0}}], "lowest_form_over_the_lowest_state_of_C_here_eV": {"r²SCAN": 1.31, "PBEsol": 1.56, "RPBE": 1.27}}, {"defect": "C as an interstitial", "searched": {"PET-MAD": {"starts": 23, "forms": 2, "paths": 8}, "r²SCAN": {"forms": 2, "paths": 1}}, "forms": [{"form": "A", "C": {"neighbours_A": {"Rh": [2.0, 2.0, 2.0, 2.0, 2.0, 2.0]}, "next_atom_beyond_those_A": 3.34, "Voronoi_volume_A3": 8.0, "Bader_charge_e": -0.59}, "over_the_lowest_form_eV": {"r²SCAN": 0.0}}, {"form": "B", "C": {"neighbours_A": {"Rh": [1.86, 1.86, 1.86, 1.86]}, "next_atom_beyond_those_A": 3.18, "Voronoi_volume_A3": 9.7, "Bader_charge_e": -0.39}, "over_the_lowest_form_eV": {"r²SCAN": 1.24}}], "lowest_form_over_the_lowest_state_of_C_here_eV": {"r²SCAN": 0.0, "PBEsol": 0.0, "RPBE": 0.0}, "main_hops": [{"hop": 1, "between_forms": ["A", "B"], "atoms_that_move_A": [["C", 1.64]], "C_at_the_top": {"neighbours_A": {"Rh": [1.82, 1.82, 1.82]}, "next_atom_beyond_those_A": 2.25, "Voronoi_volume_A3": 9.2, "Bader_charge_e": -0.42}, "top_over_its_two_ends_eV": {"r²SCAN": [1.61, 0.37]}, "top_over_the_lowest_form_eV": {"r²SCAN": 1.61}}], "lowest_route_in_any_direction": {"hops_in_a_repeat": 2, "repeat_A": 2.69, "highest_hop": 1, "migration_barrier_eV": {"r²SCAN": 1.61, "PBEsol": 1.82, "RPBE": 1.54}}}], "at_the_interface": [{"defect": "C on a site", "searched": {"PET-MAD": {"starts": 28, "forms": 15}, "r²SCAN": {"forms": 2}}, "forms": [{"form": "A", "C": {"height_A": -2.0, "neighbours_A": {"Rh": [1.95, 1.96, 1.97, 1.98, 1.99]}, "next_atom_beyond_those_A": 3.13, "Voronoi_volume_A3": 10.5, "from_the_nearest_Rh_site_A": 1.79, "Bader_charge_e": -0.52}, "over_the_lowest_form_eV": {"r²SCAN": 0.0}}], "lowest_form_over_the_lowest_state_of_C_here_eV": {"r²SCAN": 0.04, "PBEsol": 0.24, "RPBE": 0.0}}, {"defect": "C as an interstitial", "searched": {"PET-MAD": {"starts": 169, "forms": 52, "paths": 307}, "r²SCAN": {"forms": 9, "paths": 5, "further_tops_looked_at": 7}}, "forms": [{"form": "A", "C": {"height_A": -1.99, "neighbours_A": {"Rh": [1.97, 1.99, 2.0, 2.01, 2.01, 2.01]}, "next_atom_beyond_those_A": 3.14, "Voronoi_volume_A3": 8.0, "Bader_charge_e": -0.57}, "over_the_lowest_form_eV": {"r²SCAN": 0.0}}, {"form": "B", "C": {"height_A": -2.01, "neighbours_A": {"Rh": [1.97, 1.98, 1.99, 2.0, 2.01, 2.03]}, "next_atom_beyond_those_A": 3.18, "Voronoi_volume_A3": 8.0, "Bader_charge_e": -0.58}, "over_the_lowest_form_eV": {"r²SCAN": 0.04}}, {"form": "C", "C": {"height_A": -1.99, "neighbours_A": {"Rh": [1.98, 1.99, 2.01, 2.01, 2.02, 2.03]}, "next_atom_beyond_those_A": 2.97, "Voronoi_volume_A3": 8.1, "Bader_charge_e": -0.59}, "over_the_lowest_form_eV": {"r²SCAN": 0.06}}, {"form": "D", "C": {"height_A": -2.0, "neighbours_A": {"Rh": [2.0, 2.0, 2.0, 2.0, 2.0, 2.0]}, "next_atom_beyond_those_A": 3.34, "Voronoi_volume_A3": 8.0, "Bader_charge_e": -0.56}, "over_the_lowest_form_eV": {"r²SCAN": 0.08}}, {"form": "E", "C": {"height_A": -2.13, "neighbours_A": {"Rh": [1.87, 1.9, 1.92, 1.92]}, "next_atom_beyond_those_A": 2.87, "Voronoi_volume_A3": 9.8, "Bader_charge_e": -0.41}, "atoms_between_sites": ["C", "Rh"], "over_the_lowest_form_eV": {"r²SCAN": 0.7}}, {"form": "F", "C": {"height_A": -1.56, "neighbours_A": {"Rh": [1.83, 1.88, 1.88, 1.88]}, "next_atom_beyond_those_A": 3.04, "Voronoi_volume_A3": 9.7, "Bader_charge_e": -0.35}, "over_the_lowest_form_eV": {"r²SCAN": 0.79}}, {"form": "G", "C": {"height_A": -2.29, "neighbours_A": {"Rh": [1.86, 1.88, 1.89, 1.9]}, "next_atom_beyond_those_A": 2.9, "Voronoi_volume_A3": 9.7, "Bader_charge_e": -0.41}, "over_the_lowest_form_eV": {"r²SCAN": 0.89}}], "lowest_form_over_the_lowest_state_of_C_here_eV": {"r²SCAN": 0.0, "PBEsol": 0.0, "RPBE": 0.02}, "main_hops": [{"hop": 1, "between_forms": ["E", "D"], "atoms_that_move_A": [["C", 1.59]], "C_at_the_top": {"height_A": -1.97, "neighbours_A": {"Rh": [1.87, 1.88, 1.89]}, "next_atom_beyond_those_A": 2.34, "Voronoi_volume_A3": 9.6, "Bader_charge_e": -0.47}, "top_over_its_two_ends_eV": {"r²SCAN": [0.24, 0.85]}, "top_over_the_lowest_form_eV": {"r²SCAN": 0.94}}, {"hop": 2, "between_forms": ["C", "F"], "atoms_that_move_A": [["C", 1.6]], "C_at_the_top": {"height_A": -1.71, "neighbours_A": {"Rh": [1.83, 1.85, 1.85]}, "next_atom_beyond_those_A": 2.28, "Voronoi_volume_A3": 9.2, "Bader_charge_e": -0.42}, "top_over_its_two_ends_eV": {"r²SCAN": [1.08, 0.35]}, "top_over_the_lowest_form_eV": {"r²SCAN": 1.14}}, {"hop": 3, "between_forms": ["C", "G"], "atoms_that_move_A": [["C", 1.59]], "C_at_the_top": {"height_A": -2.13, "neighbours_A": {"Rh": [1.84, 1.85, 1.87]}, "next_atom_beyond_those_A": 2.28, "Voronoi_volume_A3": 9.3, "Bader_charge_e": -0.45}, "top_over_its_two_ends_eV": {"r²SCAN": [1.12, 0.28]}, "top_over_the_lowest_form_eV": {"r²SCAN": 1.18}}, {"hop": 4, "between_forms": ["A", "G"], "atoms_that_move_A": [["C", 1.54]], "C_at_the_top": {"height_A": -2.15, "neighbours_A": {"Rh": [1.84, 1.85, 1.88]}, "next_atom_beyond_those_A": 2.27, "Voronoi_volume_A3": 9.3, "Bader_charge_e": -0.45}, "top_over_its_two_ends_eV": {"r²SCAN": [1.18, 0.29]}, "top_over_the_lowest_form_eV": {"r²SCAN": 1.18}}], "lowest_route_along_[-101]": {"hops_in_a_repeat": 10, "repeat_A": {"[-101]": 5.38, "[1-21]": 9.31}, "highest_hop": 4, "migration_barrier_eV": {"r²SCAN": 1.18, "PBEsol": 1.37, "RPBE": 1.11}}, "lowest_route_along_[1-21]": {"hops_in_a_repeat": 10, "repeat_A": {"[-101]": 5.38, "[1-21]": 9.31}, "highest_hop": 4, "migration_barrier_eV": {"r²SCAN": 1.18, "PBEsol": 1.37, "RPBE": 1.11}}}], "result": {"in the perfect crystal": {"carried_in_r²SCAN_by": "C as an interstitial", "activation_energy_eV": {"r²SCAN": 1.61, "PBEsol": 1.82, "RPBE": 1.54}}, "along [-101]": {"carried_in_r²SCAN_by": "C as an interstitial", "activation_energy_eV": {"r²SCAN": 1.18, "PBEsol": 1.37, "RPBE": 1.13}}, "along [1-21]": {"carried_in_r²SCAN_by": "C as an interstitial", "activation_energy_eV": {"r²SCAN": 1.18, "PBEsol": 1.37, "RPBE": 1.13}}, "segregation_energy_eV_negative_if_bound": {"r²SCAN": -0.13, "PBEsol": -0.1, "RPBE": -0.16}, "easiest_top_over_the_lowest_state_in_the_perfect_crystal_eV": {"r²SCAN": 1.04, "PBEsol": 1.27, "RPBE": 0.96}, "easiest_direction_less_the_perfect_crystal_eV": {"r²SCAN": -0.43, "PBEsol": -0.45, "RPBE": -0.41}, "agreement": "The methods agree on the sign. In r²SCAN, PBEsol and RPBE the activation energy is lower along the interface. They span 0.04 eV, or 9% of the largest.", "with_the_segregation_energy_counted": {"about": "That difference plus the segregation energy is the change in the activation energy of the flux of C, while it's dilute and in equilibrium with the perfect crystal. A strongly bound one soon fills its sites, and then gains less.", "easiest_direction_less_the_perfect_crystal_eV": {"r²SCAN": -0.57, "PBEsol": -0.54, "RPBE": -0.58}, "agreement": "The methods agree on the sign. In r²SCAN, PBEsol and RPBE that flux has a lower activation energy along the interface. They span 0.04 eV, or 7% of the largest."}, "log10_rates": {"about": "The common logarithm of (kT/h) exp(−E/kT), per second, with that activation energy as E. The prefactor is assumed, and entropies and correlation are left out, so it may be off by a few powers of ten.", "at_100_C": {"easiest direction": {"r²SCAN": -3.0, "PBEsol": -5.6, "RPBE": -2.4, "spread": 3.2}, "perfect crystal": {"r²SCAN": -8.9, "PBEsol": -11.7, "RPBE": -7.9, "spread": 3.8}}, "at_400_C": {"easiest direction": {"r²SCAN": 4.3, "PBEsol": 2.9, "RPBE": 4.7, "spread": 1.8}, "perfect crystal": {"r²SCAN": 1.1, "PBEsol": -0.5, "RPBE": 1.6, "spread": 2.1}}}}, "structures": {"of": "C as an interstitial, at the interface, relaxed in r²SCAN", "cell_A": [[10.7495, 0.0, 0.0], [-5.3747, 9.3093, 0.0], [-5.3747, 3.1031, 21.6533]], "interface_at_z_A": 10.83, "symbols": "Rh Rh Rh Rh Rh Rh Rh Rh Rh Rh Rh Rh Rh Rh Rh Rh Ti Ti Ti Ti Ti Ti Ti Ti Ti Ti Ti Ti Ti N N N N N N N N N N N N N Rh Rh Rh Rh Rh Rh Rh Rh Rh Rh Rh Rh Rh Rh Rh Rh Rh Rh Rh Rh Rh Rh Rh Rh Rh Rh Rh Rh Rh Rh Rh Rh Rh Rh Rh Rh Rh Rh Rh Rh Rh Rh Rh Rh Rh Rh Rh Rh Rh Rh Rh Rh Rh Rh Rh Rh Rh Rh Rh Rh Rh Rh Rh Rh Rh Rh Rh Rh Rh Rh Rh Rh Rh Rh Rh Rh Rh Rh Rh Rh N N N N N N N N N N N N N Ti Ti Ti Ti Ti Ti Ti Ti Ti Ti Ti Ti Ti N N N N N N N N N N N N N Ti Ti Ti Ti Ti Ti Ti Ti Ti Ti Ti Ti Ti N N N N N N N N N N N N N C", "lowest_form_A": [[-5.03, 3.46, 20.6], [-6.44, 5.83, 20.63], [-7.84, 8.12, 20.63], [-9.17, 10.39, 20.6], [-2.36, 3.34, 20.6], [-3.79, 5.76, 20.55], [-5.13, 8.16, 20.62], [-6.36, 10.42, 20.55], [0.4, 3.37, 20.63], [-1.06, 5.63, 20.63], [-2.45, 7.96, 20.62], [-3.61, 10.38, 20.62], [3.08, 3.44, 20.63], [1.65, 5.73, 20.65], [0.23, 7.99, 20.63], [-1.03, 10.32, 20.55], [-1.63, 6.72, 17.83], [-3.73, 8.83, 17.93], [-4.52, 5.94, 17.79], [-5.84, 10.97, 17.79], [-6.61, 8.07, 17.83], [3.3, 5.22, 17.79], [-2.48, 3.81, 17.78], [-8.7, 10.27, 17.78], [1.26, 7.42, 17.79], [0.38, 4.55, 17.79], [5.37, 3.11, 17.78], [-0.82, 9.6, 17.79], [-2.95, 11.71, 17.83], [-3.28, 7.12, 18.84], [-5.44, 9.3, 18.84], [-6.2, 6.38, 18.72], [-7.46, 11.47, 18.85], [2.49, 8.59, 18.72], [1.65, 5.73, 18.67], [-4.15, 4.29, 18.85], [0.42, 10.74, 18.85], [-0.37, 7.92, 18.72], [-1.25, 5.03, 18.72], [3.7, 3.57, 18.72], [-2.47, 10.08, 18.84], [0.76, 2.89, 18.72], [-3.73, 8.84, 1.15], [0.29, 1.86, 1.13], [-1.06, 4.21, 1.15], [-2.4, 6.53, 1.13], [-1.03, 8.84, 1.13], [2.97, 1.83, 1.13], [1.61, 4.16, 1.13], [0.31, 6.55, 1.13], [1.69, 8.84, 1.15], [5.68, 1.85, 1.15], [4.32, 4.14, 1.15], [3.02, 6.48, 1.13], [4.36, 8.83, 1.13], [8.37, 1.86, 1.15], [7.01, 4.18, 1.15], [5.68, 6.49, 1.13], [-2.39, 8.06, 3.32], [1.64, 1.08, 3.32], [0.3, 3.41, 3.32], [-1.04, 5.74, 3.33], [0.3, 8.05, 3.31], [4.32, 1.08, 3.32], [2.98, 3.41, 3.33], [1.65, 5.73, 3.32], [3.0, 8.05, 3.33], [7.03, 1.07, 3.33], [5.67, 3.41, 3.33], [4.33, 5.74, 3.32], [-5.07, 8.06, 3.32], [-1.04, 1.07, 3.32], [-2.38, 3.41, 3.33], [-3.73, 5.74, 3.33], [-1.04, 7.28, 5.51], [-2.4, 9.62, 5.51], [1.64, 2.63, 5.51], [0.3, 4.95, 5.5], [1.64, 7.28, 5.5], [0.3, 9.62, 5.48], [4.32, 2.63, 5.51], [2.99, 4.96, 5.51], [4.34, 7.28, 5.52], [2.99, 9.62, 5.52], [7.02, 2.63, 5.52], [5.68, 4.96, 5.52], [-3.73, 7.28, 5.52], [-5.08, 9.61, 5.52], [-1.04, 2.62, 5.51], [-2.39, 4.95, 5.52], [0.3, 6.47, 7.69], [-1.13, 8.8, 7.66], [2.95, 1.89, 7.7], [1.65, 4.19, 7.7], [2.98, 6.51, 7.7], [1.67, 8.81, 7.67], [5.66, 1.96, 7.68], [4.34, 4.23, 7.71], [5.69, 6.54, 7.72], [4.33, 8.83, 7.71], [8.39, 1.84, 7.72], [-3.69, 4.21, 7.73], [-2.37, 6.5, 7.72], [-3.74, 8.84, 7.69], [0.31, 1.84, 7.71], [-1.02, 4.16, 7.7], [1.65, 5.74, 9.86], [0.2, 7.98, 9.96], [-1.13, 10.45, 10.02], [3.06, 3.48, 9.89], [4.35, 5.83, 9.89], [2.94, 8.07, 9.91], [1.57, 10.44, 10.07], [5.74, 3.56, 9.94], [-3.67, 5.72, 9.92], [-5.11, 8.12, 9.92], [-6.45, 10.36, 9.94], [-2.32, 3.32, 9.88], [-1.03, 5.63, 9.89], [-2.47, 7.99, 9.94], [-3.69, 10.38, 9.9], [0.38, 3.35, 9.89], [-2.05, 2.16, 11.68], [-4.17, 4.33, 11.71], [0.4, 10.71, 11.78], [4.55, 6.42, 11.8], [3.66, 3.54, 11.8], [-2.5, 10.04, 11.68], [2.54, 8.56, 11.81], [1.64, 5.73, 11.85], [0.79, 2.87, 11.79], [-5.38, 9.3, 11.67], [-0.4, 7.89, 11.84], [-1.26, 5.08, 11.8], [-3.31, 7.17, 11.68], [-0.86, 3.39, 12.68], [-2.94, 5.52, 12.73], [7.02, 2.64, 12.67], [-4.97, 7.65, 12.74], [4.92, 4.73, 12.69], [4.11, 1.86, 12.76], [-6.98, 9.8, 12.73], [2.91, 6.9, 12.73], [2.03, 4.04, 12.73], [-4.14, 10.5, 12.74], [0.88, 9.06, 12.72], [-0.01, 6.22, 12.74], [-2.09, 8.35, 12.75], [-2.49, 3.82, 14.04], [-4.55, 5.98, 14.06], [5.37, 3.1, 14.05], [-6.61, 8.12, 14.07], [3.3, 5.25, 14.09], [2.46, 2.38, 14.08], [2.07, 10.27, 14.05], [1.24, 7.4, 14.1], [0.4, 4.53, 14.09], [-5.79, 10.97, 14.06], [-0.84, 9.55, 14.08], [-1.67, 6.69, 14.08], [-3.73, 8.83, 14.06], [-1.27, 5.02, 15.26], [-3.31, 7.18, 15.29], [-4.15, 4.29, 15.25], [-5.37, 9.3, 15.29], [-6.18, 6.44, 15.26], [3.72, 3.56, 15.26], [-7.46, 11.47, 15.24], [2.5, 8.61, 15.27], [1.65, 5.73, 15.27], [0.8, 2.85, 15.26], [0.42, 10.75, 15.25], [-0.42, 7.9, 15.27], [-2.51, 10.02, 15.3], [-2.91, 5.48, 16.47], [-4.96, 7.64, 16.5], [4.96, 4.77, 16.46], [-7.04, 9.8, 16.47], [2.89, 6.92, 16.44], [2.06, 4.05, 16.44], [-3.73, 2.63, 16.47], [0.82, 9.08, 16.46], [-0.01, 6.21, 16.44], [-0.85, 3.34, 16.46], [-1.24, 11.22, 16.47], [-2.08, 8.36, 16.5], [-4.14, 10.5, 16.5], [0.27, 9.64, 8.83]], "top_of_the_easiest_route_A": [[-5.03, 3.46, 20.6], [-6.44, 5.83, 20.63], [-7.84, 8.12, 20.63], [-9.17, 10.39, 20.6], [-2.36, 3.34, 20.6], [-3.79, 5.76, 20.55], [-5.13, 8.16, 20.62], [-6.36, 10.42, 20.55], [0.4, 3.37, 20.63], [-1.06, 5.63, 20.63], [-2.45, 7.96, 20.62], [-3.61, 10.38, 20.62], [3.08, 3.44, 20.63], [1.65, 5.73, 20.65], [0.23, 7.99, 20.63], [-1.03, 10.32, 20.55], [-1.63, 6.72, 17.83], [-3.73, 8.83, 17.93], [-4.52, 5.94, 17.79], [-5.84, 10.97, 17.79], [-6.61, 8.07, 17.83], [3.3, 5.22, 17.79], [-2.48, 3.81, 17.78], [-8.7, 10.27, 17.78], [1.26, 7.42, 17.79], [0.38, 4.55, 17.79], [5.37, 3.11, 17.78], [-0.82, 9.6, 17.79], [-2.95, 11.71, 17.83], [-3.28, 7.12, 18.84], [-5.44, 9.3, 18.84], [-6.2, 6.38, 18.72], [-7.46, 11.47, 18.85], [2.49, 8.59, 18.72], [1.65, 5.73, 18.67], [-4.15, 4.29, 18.85], [0.42, 10.74, 18.85], [-0.37, 7.92, 18.72], [-1.25, 5.03, 18.72], [3.7, 3.57, 18.72], [-2.47, 10.08, 18.84], [0.76, 2.89, 18.72], [-3.72, 8.83, 1.15], [0.3, 1.85, 1.13], [-1.05, 4.2, 1.14], [-2.39, 6.53, 1.13], [-1.02, 8.84, 1.13], [2.98, 1.82, 1.13], [1.62, 4.16, 1.12], [0.32, 6.54, 1.12], [1.69, 8.83, 1.14], [5.69, 1.84, 1.14], [4.32, 4.14, 1.14], [3.03, 6.48, 1.12], [4.37, 8.82, 1.13], [8.38, 1.85, 1.14], [7.02, 4.17, 1.14], [5.68, 6.48, 1.13], [-2.37, 8.05, 3.31], [1.66, 1.06, 3.32], [0.33, 3.39, 3.32], [-1.02, 5.72, 3.31], [0.32, 8.04, 3.3], [4.34, 1.07, 3.31], [2.99, 3.4, 3.32], [1.66, 5.72, 3.31], [3.0, 8.04, 3.33], [7.04, 1.06, 3.31], [5.69, 3.41, 3.31], [4.34, 5.73, 3.31], [-5.06, 8.05, 3.32], [-1.02, 1.06, 3.32], [-2.35, 3.41, 3.3], [-3.71, 5.73, 3.32], [-1.02, 7.25, 5.47], [-2.37, 9.6, 5.5], [1.66, 2.61, 5.51], [0.32, 4.93, 5.5], [1.66, 7.28, 5.51], [0.32, 9.61, 5.47], [4.35, 2.64, 5.47], [3.01, 4.95, 5.51], [4.35, 7.27, 5.52], [3.0, 9.6, 5.52], [7.09, 2.64, 5.43], [5.7, 4.95, 5.51], [-3.71, 7.27, 5.53], [-5.06, 9.6, 5.52], [-1.01, 2.61, 5.5], [-2.36, 4.94, 5.5], [0.31, 6.46, 7.69], [-1.08, 8.73, 7.66], [3.03, 1.85, 7.72], [1.68, 4.15, 7.7], [2.98, 6.51, 7.7], [1.64, 8.8, 7.67], [5.75, 2.05, 7.56], [4.34, 4.25, 7.71], [5.7, 6.53, 7.72], [4.32, 8.82, 7.72], [8.4, 1.82, 7.69], [-3.65, 4.22, 7.71], [-2.36, 6.46, 7.7], [-3.73, 8.82, 7.7], [0.35, 1.81, 7.72], [-0.99, 4.13, 7.7], [1.64, 5.71, 9.87], [0.2, 7.95, 9.92], [-1.12, 10.31, 10.43], [3.08, 3.45, 9.91], [4.34, 5.82, 9.89], [2.88, 8.09, 9.89], [1.44, 10.37, 9.82], [5.73, 3.51, 9.89], [-3.68, 5.68, 9.93], [-5.12, 8.12, 9.92], [-6.5, 10.34, 9.94], [-2.36, 3.28, 9.88], [-1.03, 5.6, 9.88], [-2.47, 7.94, 9.92], [-3.69, 10.35, 9.9], [0.38, 3.32, 9.89], [-2.05, 2.16, 11.68], [-4.18, 4.34, 11.69], [0.4, 10.71, 11.77], [4.54, 6.43, 11.8], [3.66, 3.54, 11.83], [-2.58, 10.08, 11.8], [2.51, 8.57, 11.8], [1.64, 5.73, 11.85], [0.78, 2.87, 11.81], [-5.4, 9.3, 11.68], [-0.4, 7.88, 11.83], [-1.27, 5.08, 11.8], [-3.32, 7.18, 11.69], [-0.87, 3.39, 12.68], [-2.95, 5.53, 12.73], [7.01, 2.64, 12.62], [-4.98, 7.66, 12.74], [4.91, 4.75, 12.69], [4.08, 1.93, 12.9], [-7.01, 9.81, 12.73], [2.9, 6.91, 12.73], [2.02, 4.05, 12.73], [-4.17, 10.51, 12.78], [0.87, 9.06, 12.72], [-0.02, 6.22, 12.74], [-2.09, 8.36, 12.74], [-2.5, 3.82, 14.03], [-4.56, 5.98, 14.06], [5.37, 3.12, 14.06], [-6.62, 8.12, 14.07], [3.29, 5.26, 14.1], [2.45, 2.39, 14.11], [2.05, 10.28, 14.04], [1.23, 7.4, 14.1], [0.39, 4.54, 14.09], [-5.82, 10.98, 14.07], [-0.85, 9.55, 14.09], [-1.68, 6.7, 14.08], [-3.74, 8.83, 14.08], [-1.28, 5.03, 15.26], [-3.32, 7.18, 15.29], [-4.16, 4.28, 15.24], [-5.39, 9.3, 15.3], [-6.19, 6.44, 15.26], [3.71, 3.58, 15.29], [-7.47, 11.48, 15.24], [2.49, 8.61, 15.26], [1.64, 5.74, 15.26], [0.8, 2.86, 15.27], [0.42, 10.75, 15.26], [-0.43, 7.92, 15.27], [-2.52, 10.02, 15.32], [-2.91, 5.49, 16.47], [-4.97, 7.64, 16.5], [4.96, 4.77, 16.46], [-7.04, 9.8, 16.47], [2.89, 6.93, 16.44], [2.05, 4.06, 16.45], [-3.73, 2.63, 16.47], [0.82, 9.08, 16.46], [-0.02, 6.21, 16.44], [-0.86, 3.34, 16.46], [-1.25, 11.22, 16.48], [-2.09, 8.36, 16.51], [-4.15, 10.5, 16.51], [-0.52, 10.21, 8.68]]}, "run_times": ["search for forms and paths on the learned potential PET-MAD, 14 runs (108 to 188 atoms): 3 to 357 s each on 8 vCPUs (AMD EPYC, Intel Xeon).", "search for forms and paths on the learned potential PET-MAD (188 atoms): 4,146 s on 16 vCPUs (AMD EPYC).", "r²SCAN relaxations of forms, paths and saddles in the DFT code, 17 runs (187 to 188 atoms): 293 to 1,154 s each on 16 vCPUs (AMD EPYC, Intel Xeon).", "r²SCAN single point, with a search for lower electronic states, in the DFT code, 13 runs (108 to 188 atoms): 38 to 135 s each on one H100.", "PBEsol stresses of the perfect crystal, for its lattice, in the DFT code (1 atoms): 6 s on 16 vCPUs (AMD EPYC).", "PBEsol single point, with a search for lower electronic states, in the DFT code, 7 runs (109 to 188 atoms): 23 to 53 s each on one H100.", "RPBE stresses of the perfect crystal, for its lattice, in the DFT code (1 atoms): 5 s on 16 vCPUs (AMD EPYC).", "RPBE single point, with a search for lower electronic states, in the DFT code, 7 runs (109 to 188 atoms): 25 to 82 s each on one H100.", "r²SCAN single point, with a search for lower electronic states, in the DFT code (187 atoms): 118 s on one H200.", "PBEsol single point, with a search for lower electronic states, in the DFT code, 2 runs (108 to 187 atoms): 21 to 64 s each on one H200.", "RPBE single point, with a search for lower electronic states, in the DFT code, 2 runs (108 to 187 atoms): 22 to 79 s each on one H200.", "r²SCAN relaxations of forms, paths and saddles in the DFT code, 4 runs (108 to 109 atoms): 389 to 944 s each on 8 vCPUs (Intel Xeon).", "r²SCAN single point, with a search for lower electronic states, in the DFT code, 4 runs (108 to 109 atoms): 309 to 710 s each on 16 vCPUs (Intel Xeon).", "PBEsol single point, with a search for lower electronic states, in the DFT code (108 atoms): 155 s on 16 vCPUs (AMD EPYC 9R45).", "RPBE single point, with a search for lower electronic states, in the DFT code (108 atoms): 311 s on 16 vCPUs (AMD EPYC)."]}